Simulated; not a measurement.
{"material": "R-3m YOF(0001) on Fd-3m Si(111)", "family": "junctions of semiconductors and insulators", "design": {"substrate": "Si", "film": "YOF", "fit": 1}, "method": "One abrupt interface between two stoichiometric slabs in vacuum, at 0 K, with the film strained to the substrate. Indices are on the axes of each space group's standard setting. Each crystal was relaxed beforehand in r²SCAN+rVV10 in VASP. The learned potential PET-MAD ranked its faces and endings, and with D3 chose the arrangement, and but for magnetic metals and some other magnets set the film's thinning and inner displacements and each slab's far face, which DFT holds as they are. r²SCAN+rVV10 in our DFT code (PAW, 480 eV, dipole correction) relaxed up to 6 Å on each side of the interface, and the same atoms of each slab alone, for up to three pairs of endings. The values are those of the pair with the highest work of separation less the cost of its two cuts, which is the potential's less what the bare slabs gain in DFT. A bare slab of diamond, Si, Ge or SiC is then run again, as a single point, from parallel spins on its atoms that lack a fourth neighbour. If that lowers it by over 0.02 J/m², the joined cell is run from the same start. A cell that spin lowers by over 0.005 J/m², and leaves with a force of over 0.3 eV/Å, is relaxed again with it, and each cell's lowest state counts. That is done for the first pair of endings, and for any other that trails it by less than the first's bare slabs gain plus 0.15 J/m², and their ranking then counts each joined cell's gain too. Band edges are those of the unstrained bulk crystals in HSE06, plus any spin–orbit shift, lined up by the atoms' potentials in each slab's middle, and followed to the interface along any field there. The spin–orbit shifts of YOF are from r²SCAN in VASP.", "check_against_measurements": {"summary": "The valence offsets were compared with published measurements on 103 pairs, whatever face was measured, and the conduction offsets on 40, many of them derived from measured gaps. They were 0.91 and 0.93 eV off (root mean square). Half of the valence offsets were within 0.38 eV, but 19 missed by over 1 eV, and the worst by 3.9 eV. Sorted afterwards, those with a face that is said to be made neutral by a partly filled plane, or with a warning of a field, did no better than predicting no change, and those with a gap of over 6 eV were about 1.2 eV off. The work and the dipole are unchecked. About a fifth of the library was added after this comparison: most of its magnets, ordered alloys and semimetals, every crystal of over 24 atoms, and those with Pr, Nd or a noble gas.", "properties": {"valence offset": {"bar": "missed, with a mean error in a change of 0.92 eV, against a bar of 0.35 and 1.76 for predicting no change", "least_change_taken_as_resolved": "0.95 eV"}, "conduction offset": {"bar": "missed, with a mean error in a change of 0.70 eV, against a bar of 0.35 and 1.42 for predicting no change", "least_change_taken_as_resolved": "0.95 eV"}}}, "known_limit": "Our DFT code often warns that a k-mesh, which is shifted off Γ, lacks the crystal's symmetry. For 107 bulk crystals with that warning, the HSE06 gaps were within 0.1 eV of VASP's. Its effect on the slabs is untested.", "warnings": ["Nothing tests how far the two crystals would react in time, or whether this interface could be grown. Other faces, endings or oxygen contents can give very different values."], "caution": "Some of these results are doubtful; see the notes after them.", "substrate": {"formula": "Si", "space_group": "Fd-3m", "lattice_lengths_A": [5.431, 5.431, 5.431], "face": "(111)", "cells_in_the_ending": 1, "outer_planes_before_relaxing": "Si, Si at 0.8 Å", "hse06_gap_eV": 1.12, "r2scan_rvv10_gap_without_spin_orbit_coupling_eV": 0.72, "spin_orbit_coupling_included": false, "bare_ionisation_energy_eV": 5.18, "bare_electron_affinity_eV": 4.07}, "film": {"formula": "YOF", "space_group": "R-3m", "lattice_lengths_A": [3.786, 3.786, 18.832], "face": "(0001)", "cells_in_the_ending": 1, "outer_planes_before_relaxing": "F, Y at 1.0 Å, O at 1.6 Å", "on_the_relaxed_bare_face": "each element's outermost atom lies at a depth of 0.0 Å for F, 1.0 Å for Y and 1.6 Å for O", "note": "The lattice lengths are the unstrained crystal's, and the bare levels the strained film's.", "hse06_gap_eV": 6.66, "r2scan_rvv10_gap_without_spin_orbit_coupling_eV": 5.47, "spin_orbit_coupling_included": true, "bare_ionisation_energy_eV": 7.48, "bare_electron_affinity_eV": 0.82}, "fit": "1 cell of YOF(0001) on 1 of Si(111), with [11-20] along [10-1], in 12.8 Å² and 35 atoms; the film is strained by +1.4% and +1.4% in the plane and −1.2% along its normal", "values": {"valence_offset_eV": -2.18, "conduction_offset_eV": 3.36, "work_of_separation_J_per_m2": 0.39, "shortest_distance_across_A": 3.3, "interface_dipole_eV": 0.12, "alignment": "straddling (type I), with the lower conduction edge in Si and the higher valence edge in Si"}, "standard_errors": {}, "definitions": {"valence_offset_eV": "The film's valence edge less the substrate's.", "conduction_offset_eV": "The film's conduction edge less the substrate's.", "work_of_separation_J_per_m2": "The energy to part the interface into two relaxed slabs, with the film still strained.", "shortest_distance_across_A": "The shortest distance between an atom of the substrate and one of the film.", "interface_dipole_eV": "How far joining raises the film's levels against the substrate's, from where a common vacuum level puts them."}, "search": ["the learned potential PET-MAD, with D3's dispersion, relaxed 32 placings, and has a work of separation of 0.42 J/m² for this one", "Si ends, before relaxing and in one cell of its face, in Si, Si at 0.8 Å", "YOF ends, before relaxing and in one cell of its face, in F, Y at 1.0 Å, O at 1.6 Å", "the far face of Si, away from the interface, is capped with hydrogen, which the count of atoms includes"], "other_endings": [], "bonding": "shortest distance across 3.30 Å (F–Si, the film's atom first); contacts within 1.17 times their covalent radii and 0.7 Å of both atoms' shortest: Y–Si 7.8 per nm² at 3.50 Å", "structure": {"cell_A": [[3.84, 0.0, 0.0], [-1.92, 3.326, 0.0], [0.0, 0.0, 57.6]], "symbols": "Si Si Si Si Si Si Si Si Si Si Si Si Si Si Si Si H F Y O O Y F F Y O O Y F F Y O O Y F", "substrate_atoms": 17, "positions_from_the_learned_potential_A": [[0.01, 0.0, 8.35], [1.93, 1.11, 9.11], [1.93, 1.11, 11.46], [0.01, 2.22, 12.24], [-0.0, 2.22, 14.58], [0.0, 0.0, 15.37], [0.0, 0.0, 17.72], [1.92, 1.11, 18.5], [1.92, 1.11, 20.85], [0.0, 2.22, 21.64], [0.0, 2.22, 23.99], [0.0, 0.0, 24.77], [1.91, 3.32, 27.13], [1.91, 1.1, 27.9], [1.9, 1.1, 30.27], [-0.02, 2.21, 30.94], [0.01, 0.01, 6.86], [-0.02, 2.18, 50.74], [1.9, 3.29, 49.71], [1.9, 1.07, 49.16], [1.9, 3.29, 47.48], [1.9, 1.07, 46.93], [-0.02, 2.18, 45.9], [1.9, 1.07, 44.53], [-0.02, 2.18, 43.51], [1.9, 3.29, 42.97], [-0.02, 2.18, 41.26], [1.9, 3.29, 40.72], [1.9, 1.07, 39.69], [1.9, 3.29, 38.3], [1.9, 1.07, 37.28], [-0.02, 2.18, 36.73], [1.9, 1.07, 35.05], [-0.02, 2.18, 34.5], [1.9, 3.29, 33.47]], "relaxed_positions_A": [[0.01, 0.0, 8.35], [1.93, 1.11, 9.11], [1.93, 1.11, 11.46], [0.01, 2.22, 12.24], [0.0, 2.22, 14.58], [0.0, 0.0, 15.37], [0.0, 0.0, 17.72], [1.92, 1.11, 18.5], [1.92, 1.11, 20.85], [0.0, 2.22, 21.64], [0.0, 2.22, 23.99], [0.0, 0.0, 24.77], [1.92, 3.33, 27.13], [1.92, 1.11, 27.91], [1.92, 1.11, 30.29], [-0.0, 2.22, 30.98], [0.01, 0.01, 6.86], [-0.01, 2.19, 50.69], [1.9, 3.29, 49.66], [1.91, 1.08, 49.11], [1.91, 3.3, 47.43], [1.9, 1.08, 46.88], [-0.02, 2.19, 45.84], [1.9, 1.08, 44.48], [-0.02, 2.19, 43.46], [1.9, 3.29, 42.92], [-0.02, 2.19, 41.2], [1.9, 3.29, 40.67], [1.9, 1.08, 39.64], [1.91, 3.3, 38.28], [1.91, 1.08, 37.26], [-0.01, 2.19, 36.72], [1.91, 1.08, 35.02], [-0.01, 2.19, 34.48], [1.91, 3.3, 33.45]], "largest_force_eV_per_A": 0.023}, "spins_of_the_dangling_bonds": ["from a start with parallel spins, and in our DFT code's spheres, the one atom with a dangling bond on Si's joining face keeps 0.24 µB when it's bare, and 0.24 µB in the joined cell", "spin on the dangling bonds of its joining face lowers Si's bare slab by 0.20 J/m², once it's relaxed again", "starting the dangling bonds with spin lowers the joined cell by 0.16 J/m², once it's relaxed again"], "notes_on_the_results": {"warnings": ["Alone, the slab of Si isn't fully reconstructed, and only its spins keep states out of the depths of its gap. Its bare levels, the dipole and the work may therefore be far from a real surface's, and so may the line-up where the crystals hardly bond.", "The dangling bonds' spins were started only in the collinear ways that the method names, on structures that were found without them. r²SCAN often favours magnetism too much, and the real face may have none."]}, "run_times": ["structure search with the learned potential PET-MAD and D3 (35 atoms): 87 s on 16 vCPUs (AMD EPYC).", "r²SCAN+rVV10 potentials and edges of a bulk crystal in our DFT code, 2 runs (2 to 6 atoms): 5 to 11 s each on 16 vCPUs (AMD EPYC, Intel Xeon).", "HSE06 band edges of a bulk crystal in our DFT code, 2 runs (2 to 6 atoms): 6 to 9 s each on 16 vCPUs (AMD EPYC, Intel Xeon).", "r²SCAN+rVV10 relaxation of a slab in our DFT code, 3 runs (17 to 35 atoms): 21 to 63 s each on 16 vCPUs (AMD EPYC, Intel Xeon).", "r²SCAN+rVV10 single point of a slab in our DFT code, 3 runs (17 to 35 atoms): 7 to 113 s each on 16 vCPUs (AMD EPYC, Intel Xeon).", "r²SCAN+rVV10 single point of a slab, from further starts of its spins, in our DFT code, 4 runs (17 to 35 atoms): 27 to 96 s each on 16 vCPUs (Intel Xeon).", "r²SCAN+rVV10 relaxation of a slab, from further starts of its spins, in our DFT code, 2 runs (17 to 35 atoms): 52 to 292 s each on 16 vCPUs (Intel Xeon).", "HSE06 band edges of Si, at listed points and over the zone, in our DFT code (2 atoms): 7 s on 16 vCPUs (AMD EPYC).", "HSE06 band edges of YOF, at listed points and over the zone, in our DFT code (6 atoms): 13 s on 16 vCPUs (AMD EPYC)."]}